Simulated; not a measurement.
{"series": "Adsorption of the compounds SiX4 on hydroxylated wurtzite ZnO(0001), with 5.6 bridging OH per nm², beyond DFT", "what_changes": "the ligands", "about": "These values are gathered from the members' own records, and the series may have further members that aren't given here. A pair of members is compared in the methods that have both. The methods disagree on it if two put it in opposite orders, each by more than any stated margin, and it's otherwise too close to tell if one is within that margin. Signs are counted likewise. A percentage is null where the mean size is within the margin. Agreement between methods doesn't show that they're right.", "quantities": [{"quantity": "adsorption energy, in eV", "methods_and_checks": ["Plane-wave PAW DFT, with one adsorbate in a periodic slab's cell. A learned potential proposed the poses, r²SCAN+rVV10 relaxed the best, and the other functionals took its lowest structure, which they relaxed again on metals and left as it was elsewhere, so another form may be lower in them. Each value is for the lowest structure found in which the adsorbate stays whole, counted from the clean slab and the free adsorbate, and is negative for binding. A member that reacted in every start, or in effect in its lowest structure, is missing. Reactions weren't searched for and no barrier was calculated, so a member with no remark on a lower product may be only metastable too. Members can also differ in their cell, as each one's coverage shows, and unlike surfaces in their slab's thickness and in how fully they're ended. The methods beyond DFT are single points on r²SCAN+rVV10's structures. The RPA takes the whole slab and PBEsol's orbitals, and rSE adds renormalised single excitations. A CCSD(T)-corrected value is RPA+rSE's on the slab, or failing that r²SCAN+rVV10's, plus CCSD(T)'s difference from it on a capped cluster."], "members": [{"member": "SiH4", "note": "0.9 per nm²; Si bonded to the surface's O at 1.69 Å, with 3 Zn–O bonds of the slab opened; the search also met a lower product of a reaction, at -1.35 eV in r²SCAN+rVV10; in r²SCAN+rVV10 its class is unchecked against measurements; in RPA+rSE its class is unchecked against measurements", "RPA+rSE": -0.54, "RPA": -0.36, "r²SCAN+rVV10": -0.86, "rev-vdW-DF2": -0.65, "RPBE-D3": -0.76, "HSE06-D3": -0.94, "ωB97M-V": -0.63}, {"member": "SiCl4", "note": "0.9 per nm²; Si bonded to the surface's O at 1.69 Å, hydrogen-bonded, with 3 Zn–O bonds of the slab opened; the search also met a lower product of a reaction, at -3.51 eV in r²SCAN+rVV10; in r²SCAN+rVV10 its class is unchecked against measurements; in RPA+rSE its class is unchecked against measurements", "RPA+rSE": -1.66, "RPA": -1.49, "r²SCAN+rVV10": -1.85, "rev-vdW-DF2": -1.57, "RPBE-D3": -1.57, "HSE06-D3": -2.04, "ωB97M-V": -1.85}], "agreement": {"margin": 0.05, "all methods": {"on_each_member's_sign": {"agree": 2, "disagree": 0}, "on_each_pair's_order": {"agree": 1, "disagree": 0}}, "RPA against RPA+rSE": {"on_each_member's_sign": {"agree": 2, "disagree": 0}, "on_each_pair's_order": {"agree": 1, "disagree": 0}, "mean_difference": 0.175, "mean_absolute_difference_as_percent_of_the_mean_size": 15.9, "mean_absolute_difference_in_changes_between_members_as_percent_of_their_mean_size": 0.9}, "r²SCAN+rVV10 against RPA+rSE": {"on_each_member's_sign": {"agree": 2, "disagree": 0}, "on_each_pair's_order": {"agree": 1, "disagree": 0}, "mean_difference": -0.255, "mean_absolute_difference_as_percent_of_the_mean_size": 23.2, "mean_absolute_difference_in_changes_between_members_as_percent_of_their_mean_size": 11.6}, "rev-vdW-DF2 against RPA+rSE": {"on_each_member's_sign": {"agree": 2, "disagree": 0}, "on_each_pair's_order": {"agree": 1, "disagree": 0}, "mean_difference": -0.01, "mean_absolute_difference_as_percent_of_the_mean_size": 9.1, "mean_absolute_difference_in_changes_between_members_as_percent_of_their_mean_size": 17.9}, "RPBE-D3 against RPA+rSE": {"on_each_member's_sign": {"agree": 2, "disagree": 0}, "on_each_pair's_order": {"agree": 1, "disagree": 0}, "mean_difference": -0.065, "mean_absolute_difference_as_percent_of_the_mean_size": 14.1, "mean_absolute_difference_in_changes_between_members_as_percent_of_their_mean_size": 27.7}, "HSE06-D3 against RPA+rSE": {"on_each_member's_sign": {"agree": 2, "disagree": 0}, "on_each_pair's_order": {"agree": 1, "disagree": 0}, "mean_difference": -0.39, "mean_absolute_difference_as_percent_of_the_mean_size": 35.5, "mean_absolute_difference_in_changes_between_members_as_percent_of_their_mean_size": 1.8}, "ωB97M-V against RPA+rSE": {"on_each_member's_sign": {"agree": 2, "disagree": 0}, "on_each_pair's_order": {"agree": 1, "disagree": 0}, "mean_difference": -0.14, "mean_absolute_difference_as_percent_of_the_mean_size": 12.7, "mean_absolute_difference_in_changes_between_members_as_percent_of_their_mean_size": 8.9}}}]}